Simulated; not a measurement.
{"material": "P-3m1 HfS₂(0001) on I-42d AgAlS₂(110)", "family": "junctions of semiconductors and insulators", "design": {"substrate": "AgAlS2", "film": "HfS2", "fit": 1}, "method": "One abrupt interface between two stoichiometric slabs in vacuum, at 0 K, with the film strained to the substrate. Indices are on the axes of each space group's standard setting. Each crystal was relaxed beforehand in r²SCAN+rVV10 in VASP. The learned potential PET-MAD ranked its faces and endings, and with D3 chose the arrangement, and but for magnetic metals and some other magnets set the film's thinning and inner displacements and each slab's far face, which DFT holds as they are. r²SCAN+rVV10 in our DFT code (PAW, 480 eV, dipole correction) relaxed up to 6 Å on each side of the interface, and the same atoms of each slab alone, for up to three pairs of endings. The values are those of the pair with the highest work of separation less the cost of its two cuts, which is the potential's less what the bare slabs gain in DFT. Band edges are those of the unstrained bulk crystals in HSE06, plus any spin–orbit shift from r²SCAN in VASP, lined up by the atoms' potentials in each slab's middle, and followed to the interface along any field there.", "check_against_measurements": {"summary": "The valence offsets were compared with published measurements on 103 pairs, whatever face was measured, and the conduction offsets on 40, many of them derived from measured gaps. They were 0.91 and 0.93 eV off (root mean square). Half of the valence offsets were within 0.38 eV, but 19 missed by over 1 eV, and the worst by 3.9 eV. Sorted afterwards, those with a face that is said to be made neutral by a partly filled plane, or with a warning of a field, did no better than predicting no change, and those with a gap of over 6 eV were about 1.2 eV off. The work and the dipole are unchecked. About a fifth of the library was added after this comparison: most of its magnets, ordered alloys and semimetals, every crystal of over 24 atoms, and those with Pr, Nd or a noble gas.", "properties": {"valence offset": {"bar": "missed, with a mean error in a change of 0.92 eV, against a bar of 0.35 and 1.76 for predicting no change", "least_change_taken_as_resolved": "0.95 eV"}, "conduction offset": {"bar": "missed, with a mean error in a change of 0.70 eV, against a bar of 0.35 and 1.42 for predicting no change", "least_change_taken_as_resolved": "0.95 eV"}}}, "known_limit": "Our DFT code often warns that a k-mesh, which is shifted off Γ, lacks the crystal's symmetry. For 107 bulk crystals with that warning, the HSE06 gaps were within 0.1 eV of VASP's. Its effect on the slabs is untested.", "warnings": ["Nothing tests how far the two crystals would react in time, or whether this interface could be grown. Other faces, endings or oxygen contents can give very different values."], "substrate": {"formula": "AgAlS2", "space_group": "I-42d", "lattice_lengths_A": [5.707, 5.707, 10.278], "face": "(110)", "cells_in_the_ending": 1, "outer_planes_before_relaxing": "AgAlS, S at 0.4 Å, AgAlS at 2.1 Å, S at 2.4 Å", "on_the_relaxed_bare_face": "each element's outermost atom lies at a depth of 0.0 Å for S, 1.0 Å for Ag and 1.0 Å for Al", "hse06_gap_eV": 3.19, "r2scan_rvv10_gap_without_spin_orbit_coupling_eV": 2.51, "spin_orbit_coupling_included": true, "bare_ionisation_energy_eV": 6.93, "bare_electron_affinity_eV": 3.74}, "film": {"formula": "HfS2", "space_group": "P-3m1", "lattice_lengths_A": [3.63, 3.63, 5.885], "face": "(0001)", "cells_in_the_ending": 1, "outer_planes_before_relaxing": "S, Hf at 1.4 Å, S at 2.9 Å", "on_the_relaxed_bare_face": "each element's outermost atom lies at a depth of 0.0 Å for S and 1.4 Å for Hf", "note": "The lattice lengths are the unstrained crystal's, and the bare levels the strained film's.", "hse06_gap_eV": 1.85, "r2scan_rvv10_gap_without_spin_orbit_coupling_eV": 1.33, "spin_orbit_coupling_included": true, "bare_ionisation_energy_eV": 6.9, "bare_electron_affinity_eV": 5.05}, "fit": "7 cells of HfS₂(0001) on 2 of AgAlS₂(110), with [1-100] along [1-11], in 83.0 Å² and 156 atoms; the film is strained by +4.0% and −0.2% in the plane and −1.2% along its normal", "values": {"valence_offset_eV": 0.01, "conduction_offset_eV": -1.33, "work_of_separation_J_per_m2": 0.2, "shortest_distance_across_A": 3.33, "interface_dipole_eV": -0.01, "alignment": "between types I and II, as the two valence edges are nearly level"}, "standard_errors": {}, "definitions": {"valence_offset_eV": "The film's valence edge less the substrate's.", "conduction_offset_eV": "The film's conduction edge less the substrate's.", "work_of_separation_J_per_m2": "The energy to part the interface into two relaxed slabs, with the film still strained.", "shortest_distance_across_A": "The shortest distance between an atom of the substrate and one of the film.", "interface_dipole_eV": "How far joining raises the film's levels against the substrate's, from where a common vacuum level puts them."}, "search": ["the learned potential PET-MAD, with D3's dispersion, relaxed 32 placings, and has a work of separation of 0.22 J/m² for this one", "AgAlS₂ ends, before relaxing and in one cell of its face, in AgAlS, S at 0.4 Å, AgAlS at 2.1 Å, S at 2.4 Å", "HfS₂ ends, before relaxing and in one cell of its face, in S, Hf at 1.4 Å, S at 2.9 Å"], "other_endings": [], "bonding": "shortest distance across 3.33 Å (S–S, the film's atom first); contacts within 1.17 times their covalent radii and 0.7 Å of both atoms' shortest: none", "structure": {"cell_A": [[6.534, 0.0, 0.0], [-3.098, 12.696, 0.0], [0.0, 0.0, 53.76]], "symbols": "S Ag Al S S Ag Al S S Ag Al S S Ag Al S S Ag Al S S Ag Al S S Ag Al S S Ag Al S S Ag Al S S Ag Al S S Ag Al S S Ag Al S S Ag Al S S Ag Al S S Ag Al S S Ag Al S S Ag Al S S Ag Al S S Hf S S Hf S S Hf S S Hf S S Hf S S Hf S S Hf S S Hf S S Hf S S Hf S S Hf S S Hf S S Hf S S Hf S S Hf S S Hf S S Hf S S Hf S S Hf S S Hf S S Hf S S Hf S S Hf S S Hf S S Hf S S Hf S S Hf S S Hf S", "substrate_atoms": 72, "positions_from_the_learned_potential_A": [[4.64, 3.83, 6.8], [-2.85, 12.34, 7.78], [2.97, 3.0, 7.84], [2.46, 0.88, 7.46], [1.52, 4.04, 9.18], [5.51, 3.28, 9.1], [1.73, 6.29, 9.32], [5.39, 0.72, 9.57], [2.16, 0.62, 11.18], [2.5, 3.14, 11.37], [0.01, 0.0, 11.36], [4.87, 4.1, 11.5], [5.63, 0.93, 13.19], [1.72, 6.35, 13.37], [5.76, 3.17, 13.37], [1.37, 3.83, 13.55], [4.64, 3.83, 15.21], [0.0, 0.0, 15.39], [2.49, 3.17, 15.39], [2.37, 0.93, 15.57], [1.59, 4.11, 17.23], [-0.77, 3.17, 17.41], [1.72, 6.35, 17.41], [5.41, 0.65, 17.59], [2.14, 0.66, 19.25], [2.49, 3.19, 19.45], [3.43, 12.69, 19.43], [4.87, 4.1, 19.61], [5.58, 0.94, 21.23], [3.1, 0.24, 21.59], [-0.75, 3.18, 21.48], [1.38, 3.95, 21.63], [4.69, 3.71, 23.35], [-2.84, 12.51, 23.17], [2.73, 2.76, 22.94], [2.34, 0.87, 23.87], [3.09, 10.18, 6.8], [-1.3, 5.99, 7.78], [1.42, 9.35, 7.84], [0.91, 7.22, 7.46], [-0.03, 10.39, 9.18], [3.97, 9.62, 9.1], [0.18, 12.64, 9.32], [3.84, 7.07, 9.57], [0.61, 6.97, 11.18], [0.96, 9.49, 11.37], [-1.54, 6.35, 11.36], [3.32, 10.44, 11.5], [4.08, 7.28, 13.19], [0.17, 12.7, 13.37], [4.21, 9.52, 13.37], [-0.18, 10.18, 13.55], [3.09, 10.18, 15.21], [-1.55, 6.35, 15.39], [0.94, 9.52, 15.39], [0.82, 7.28, 15.57], [0.04, 10.46, 17.23], [-2.32, 9.52, 17.41], [0.17, 12.7, 17.41], [3.87, 7.0, 17.59], [0.6, 6.99, 19.27], [0.96, 9.52, 19.43], [4.98, 6.34, 19.42], [3.33, 10.45, 19.6], [4.02, 7.29, 21.22], [1.56, 6.59, 21.63], [-2.28, 9.53, 21.46], [-0.15, 10.3, 21.6], [3.16, 10.07, 23.33], [-1.25, 6.14, 23.11], [1.19, 9.12, 22.93], [0.77, 7.26, 23.9], [1.5, 8.2, 46.96], [0.37, 6.39, 45.56], [2.53, 6.4, 44.16], [1.45, 8.23, 41.15], [0.32, 6.42, 39.74], [2.48, 6.43, 38.34], [1.45, 8.23, 35.33], [0.32, 6.42, 33.93], [2.48, 6.43, 32.52], [1.41, 8.25, 29.55], [0.29, 6.44, 28.15], [2.45, 6.46, 26.75], [1.55, 11.83, 46.96], [0.42, 10.02, 45.56], [2.58, 10.03, 44.16], [1.5, 11.86, 41.15], [0.37, 10.05, 39.74], [2.53, 10.05, 38.34], [1.5, 11.86, 35.33], [0.37, 10.05, 33.93], [2.53, 10.05, 32.52], [1.46, 11.91, 29.5], [0.32, 10.06, 28.16], [2.47, 10.05, 26.74], [-1.74, 10.02, 46.96], [3.66, 8.2, 45.56], [-0.71, 8.22, 44.16], [-1.79, 10.04, 41.15], [3.62, 8.23, 39.74], [-0.76, 8.24, 38.34], [-1.79, 10.04, 35.33], [3.62, 8.23, 33.93], [-0.76, 8.24, 32.52], [-1.85, 10.09, 29.54], [3.57, 8.25, 28.16], [-0.82, 8.26, 26.76], [4.7, 2.76, 46.96], [3.57, 0.95, 45.56], [5.72, 0.96, 44.16], [4.64, 2.79, 41.15], [3.52, 0.98, 39.74], [5.68, 0.98, 38.34], [4.64, 2.79, 35.33], [3.52, 0.98, 33.93], [5.68, 0.98, 32.52], [4.62, 2.78, 29.48], [3.48, 1.0, 28.06], [5.64, 1.0, 26.65], [1.41, 0.95, 46.96], [-2.82, 11.83, 45.56], [-0.66, 11.84, 44.16], [1.35, 0.98, 41.15], [-2.87, 11.86, 39.74], [-0.71, 11.87, 38.34], [1.35, 0.98, 35.33], [-2.87, 11.86, 33.93], [-0.71, 11.87, 32.52], [1.32, 1.01, 29.47], [3.62, 11.88, 28.1], [-0.75, 11.85, 26.71], [4.75, 6.39, 46.96], [3.61, 4.58, 45.56], [-0.76, 4.59, 44.16], [4.69, 6.42, 41.15], [3.57, 4.61, 39.74], [-0.81, 4.61, 38.34], [4.69, 6.42, 35.33], [3.57, 4.61, 33.93], [-0.81, 4.61, 32.52], [4.66, 6.43, 29.55], [3.53, 4.63, 28.14], [-0.85, 4.67, 26.71], [1.46, 4.58, 46.96], [0.32, 2.76, 45.56], [2.48, 2.77, 44.16], [1.4, 4.6, 41.15], [0.28, 2.79, 39.74], [2.44, 2.8, 38.34], [1.4, 4.6, 35.33], [0.28, 2.79, 33.93], [2.44, 2.8, 32.52], [1.36, 4.6, 29.51], [0.23, 2.82, 28.07], [2.41, 2.85, 26.68]], "relaxed_positions_A": [[4.64, 3.83, 6.8], [-2.85, 12.34, 7.78], [2.97, 3.0, 7.84], [2.46, 0.88, 7.46], [1.52, 4.04, 9.18], [5.51, 3.28, 9.1], [1.73, 6.29, 9.32], [5.39, 0.72, 9.57], [2.16, 0.62, 11.18], [2.5, 3.14, 11.37], [0.01, 0.0, 11.36], [4.87, 4.1, 11.5], [5.63, 0.93, 13.19], [1.72, 6.35, 13.37], [5.76, 3.17, 13.37], [1.37, 3.83, 13.55], [4.64, 3.83, 15.21], [0.0, 0.0, 15.39], [2.49, 3.17, 15.39], [2.37, 0.93, 15.57], [1.59, 4.11, 17.23], [-0.77, 3.17, 17.41], [1.72, 6.35, 17.41], [5.41, 0.65, 17.59], [2.15, 0.65, 19.26], [2.49, 3.18, 19.44], [3.43, 12.69, 19.42], [4.87, 4.1, 19.61], [5.58, 0.94, 21.23], [3.1, 0.23, 21.61], [-0.75, 3.17, 21.47], [1.37, 3.95, 21.62], [4.69, 3.72, 23.35], [-2.8, 12.5, 23.12], [2.72, 2.78, 22.94], [2.35, 0.89, 23.88], [3.09, 10.18, 6.8], [-1.3, 5.99, 7.78], [1.42, 9.35, 7.84], [0.91, 7.22, 7.46], [-0.03, 10.39, 9.18], [3.97, 9.62, 9.1], [0.18, 12.64, 9.32], [3.84, 7.07, 9.57], [0.61, 6.97, 11.18], [0.96, 9.49, 11.37], [-1.54, 6.35, 11.36], [3.32, 10.44, 11.5], [4.08, 7.28, 13.19], [0.17, 12.7, 13.37], [4.21, 9.52, 13.37], [-0.18, 10.18, 13.55], [3.09, 10.18, 15.21], [-1.55, 6.35, 15.39], [0.94, 9.52, 15.39], [0.82, 7.28, 15.57], [0.04, 10.46, 17.23], [-2.32, 9.52, 17.41], [0.17, 12.7, 17.41], [3.87, 7.0, 17.59], [0.61, 6.98, 19.27], [0.96, 9.51, 19.41], [4.98, 6.34, 19.42], [3.33, 10.45, 19.6], [4.03, 7.29, 21.22], [1.56, 6.59, 21.65], [-2.28, 9.52, 21.45], [-0.15, 10.29, 21.6], [3.17, 10.06, 23.33], [-1.24, 6.15, 23.1], [1.19, 9.13, 22.93], [0.78, 7.27, 23.91], [1.52, 8.2, 46.99], [0.39, 6.39, 45.59], [2.55, 6.4, 44.19], [1.47, 8.23, 41.18], [0.34, 6.42, 39.77], [2.5, 6.42, 38.37], [1.47, 8.23, 35.36], [0.34, 6.42, 33.96], [2.5, 6.42, 32.56], [1.4, 8.25, 29.58], [0.28, 6.44, 28.16], [2.45, 6.46, 26.76], [1.57, 11.83, 46.99], [0.44, 10.02, 45.59], [2.6, 10.03, 44.19], [1.51, 11.85, 41.18], [0.39, 10.05, 39.77], [2.55, 10.05, 38.37], [1.51, 11.85, 35.36], [0.39, 10.05, 33.96], [2.55, 10.05, 32.56], [1.45, 11.91, 29.53], [0.32, 10.07, 28.18], [2.47, 10.06, 26.76], [-1.72, 10.01, 46.99], [3.68, 8.2, 45.59], [-0.7, 8.21, 44.19], [-1.78, 10.04, 41.18], [3.63, 8.23, 39.77], [-0.74, 8.24, 38.37], [-1.78, 10.04, 35.36], [3.63, 8.23, 33.96], [-0.74, 8.24, 32.56], [-1.85, 10.08, 29.57], [3.57, 8.25, 28.17], [-0.82, 8.27, 26.77], [4.72, 2.76, 46.99], [3.58, 0.95, 45.59], [5.74, 0.96, 44.19], [4.66, 2.79, 41.18], [3.54, 0.98, 39.77], [5.7, 0.98, 38.37], [4.66, 2.79, 35.36], [3.54, 0.98, 33.96], [5.7, 0.98, 32.56], [4.61, 2.79, 29.51], [3.47, 1.0, 28.08], [5.64, 1.0, 26.67], [1.43, 0.95, 46.99], [-2.81, 11.83, 45.59], [-0.65, 11.84, 44.19], [1.37, 0.97, 41.18], [-2.85, 11.86, 39.77], [-0.69, 11.86, 38.37], [1.37, 0.97, 35.36], [-2.85, 11.86, 33.96], [-0.69, 11.86, 32.56], [1.31, 1.01, 29.5], [3.61, 11.88, 28.12], [-0.76, 11.85, 26.73], [4.77, 6.39, 46.99], [3.63, 4.57, 45.59], [-0.74, 4.59, 44.19], [4.71, 6.41, 41.18], [3.58, 4.6, 39.77], [-0.79, 4.61, 38.37], [4.71, 6.41, 35.36], [3.58, 4.6, 33.96], [-0.79, 4.61, 32.56], [4.66, 6.43, 29.57], [3.53, 4.64, 28.15], [-0.85, 4.67, 26.72], [1.47, 4.57, 46.99], [0.34, 2.76, 45.59], [2.5, 2.77, 44.19], [1.42, 4.6, 41.18], [0.29, 2.79, 39.77], [2.45, 2.8, 38.37], [1.42, 4.6, 35.36], [0.29, 2.79, 33.96], [2.45, 2.8, 32.56], [1.36, 4.6, 29.54], [0.23, 2.82, 28.09], [2.4, 2.85, 26.7]], "largest_force_eV_per_A": 0.017}, "run_times": ["structure search with the learned potential PET-MAD and D3 (156 atoms): 177 s on 16 vCPUs (AMD EPYC).", "r²SCAN+rVV10 potentials and edges of a bulk crystal in our DFT code, 2 runs (3 to 8 atoms): 5 s each on 16 vCPUs (AMD EPYC).", "HSE06 band edges of a bulk crystal in our DFT code, 2 runs (3 to 8 atoms): 8 to 9 s each on 16 vCPUs (AMD EPYC).", "r²SCAN+rVV10 relaxation of a slab in our DFT code, 3 runs (72 to 156 atoms): 54 to 355 s each on 16 vCPUs (AMD EPYC).", "r²SCAN+rVV10 single point of a slab in our DFT code, 3 runs (72 to 156 atoms): 65 to 207 s each on 16 vCPUs (AMD EPYC, Intel Xeon)."]}